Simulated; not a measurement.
{"film": "amorphous InGaZnO₄", "defect": "one added Cl", "method": "Plane-wave PAW DFT in our DFT code, at the one k-point (¼, ¼, ¼) and at the film's own fixed lattice. r²SCAN found the structures, with the middle of a smooth cutoff at 330 eV in the searches and then at 540 eV. HSE06, DD-PBE0 and HISS are single points at those structures, at 510 eV. DD-PBE0 has 1/ε∞ = 0.276 of exact exchange, by the film's calculated ε∞, and HISS is a double range-separated hybrid. An even number of electrons was relaxed without spin, and then tested for a lower magnetic state in r²SCAN, but not in the hybrids. \"HSE06, relaxed\" is no single point, but has each structure converged again in HSE06. At each charge DFT relaxed starting structures about the site. Where a first round of those gave a form of the wanted sort, with an even number of electrons, a learned potential proposed more. The lowest form of that sort was taken, which needn't be the lowest in the cell. Where hops were searched, it then settled, step by step, into any lower minimum that it reaches with its charge kept, either over less than 0.2 eV or, if that minimum is no hop away, by a way no higher than its lowest hop. The film wasn't annealed about it. Only the ion Cl⁻ was searched, between the film's atoms or in the place of an O that it pushes out. The first starts lay within about 3.5 Å of the chosen O, and were followed wherever they relaxed to. A hop moves the defect by over 1.5 Å, or changes which anions are bonded to each other. It keeps its charge all the way, and in r²SCAN has a barrier back of at least 0.15 eV. Ways on which the charge leaves for a band weren't aimed at, and don't count. A move of under 2.5 Å counts only if the ion both loses a metal and gains one. Changing places with an O was hardly searched. A hop may only cross the void that it's in, and leaving that can take several times as much, so the lowest doesn't show how mobile it is. A hop's barrier is r²SCAN's highest saddle over the start, with no zero-point energy or correction for images. Where it has several, those within 0.1 eV of that one were tested too, and some lower ones, as where its prefactor is large. Its rate adds the waiting time over any of them that lengthens the wait by a quarter or more in some method. An untested one may still be the slowest. A rate is along that one way, and counts no time in any minimum but the start. A hop's end may fall further. A single hop may be undone, so these aren't the activation energies of diffusion. Rates are from harmonic transition-state theory with quantum modes and no thermal expansion, times Skodje and Truhlar's tunnelling factor for a parabolic barrier. A prefactor is one saddle's rate divided by exp(−barrier/kT), so it includes the zero-point energy, which the barrier leaves out. Every method's rate has r²SCAN's prefactor, in which any other mode within 15 cm⁻¹ of zero counts as 15. A hop is a site's lowest of its sort in r²SCAN, even where the defect would sooner ionise. A site has no value where none of that sort was converged, and may have none where its search suggests a lower one, so those that have one needn't be typical. Nor has it one in a method in which the hop is shallow, with a filled level at its start or a counted saddle over the conduction edge or within 0.3 eV of it. Of a site's hops that end with the same sort of bonds among anions, only the lowest counts, and none does where a lower way was left unjoined. Two sites that lead to one form and hop count once. Each quantity is over the sites that have it in all the methods shown, if there are at least four, and a method that lacks over a fifth of its sites isn't shown. Any groups are by the metals about the defect's anion at the start.", "film's_making": "The film is modelled by 8 cubic, periodic and stoichiometric cells of 168 atoms, with no surface and no hydrogen of their own. A learned potential cooled each from a melt, at 10 K/ps from 1,900 to 700 K, at no pressure. r²SCAN relaxed the cells to zero pressure, though a cube keeps a shear stress of about 1 GPa, and aged them: it put a vacancy (neutral, and +2) or a proton at each O, or a hydride beside each metal atom, relaxed, undid that and relaxed again, and kept any form that was over 0.04 eV lower with no O–O or metal–metal bond. A wider search can still find lower ones. A sputtered or ALD film isn't made so, and its structure may differ.", "known_errors": {"hops": "At 14 sites of seven such defects in two compositions, r²SCAN's search was repeated with about twice the starts and paths. Two, of F and Cl in an O's place, found lower starts and hadn't ended. Of the others' 14 lowest barriers, eight stayed within 0.05 eV, and six fell, by 3 to 23%, so a lower hop is often missed. Converged again in cells four times as large, in r²SCAN at the lower cutoff, 13 barriers moved by 0.06 eV (root mean square; 4% of their mean), and one of them by about 20%. Another, which moves 26 atoms, didn't converge there. At the same structures, 94 r²SCAN barriers, none of them O₂'s, differed in VASP by 0.05 eV (root mean square; 4% of their mean), and the oxide ion's by 9%. Against the RPA at the same structures, 131 barriers of F, Cl, N₂ and the oxide ion differed by 8% in r²SCAN, 4% in HSE06, 5% in DD-PBE0 and 14% in HISS (root mean squares, over their mean of 1.3 eV). These defects' prefactors weren't tested, and nor was the harmonic approximation."}, "lab_check": {"hops": "We know of no measured barrier or rate that is surely this defect's, so these values are unchecked."}, "density_g/cm³": 5.84, "sites": "16 in 8 cells, each an O that was chosen at random, apart from its cell's others", "of_which_are_in_a_lower_form_of_their_cell,_to_which_the_defect_led,_and_needn't_be_typical": 1, "sites_at_which_a_hop_was_found,_by_charge": {"−1": 16}, "the barrier of the lowest hop found at charge −1 (Cl moves to another place), in eV": {"sites": 14, "mean": {"r²SCAN": 1.2, "HSE06": 1.21, "DD-PBE0": 1.22, "HISS": 1.27, "HSE06, relaxed": 1.21}, "standard_deviation": {"r²SCAN": 0.66, "HSE06": 0.67, "DD-PBE0": 0.67, "HISS": 0.68, "HSE06, relaxed": 0.67}, "least": {"r²SCAN": 0.4, "HSE06": 0.45, "DD-PBE0": 0.47, "HISS": 0.5, "HSE06, relaxed": 0.45}, "most": {"r²SCAN": 2.86, "HSE06": 2.83, "DD-PBE0": 2.81, "HISS": 2.7, "HSE06, relaxed": 2.85}}, "log10 of the rate per second of the lowest hop found at charge −1 (Cl moves to another place), at 100 °C": {"sites": 14, "mean": {"r²SCAN": -3.5, "HSE06": -3.7, "DD-PBE0": -3.8, "HISS": -4.5, "HSE06, relaxed": -3.7}, "standard_deviation": {"r²SCAN": 9.3, "HSE06": 9.4, "DD-PBE0": 9.4, "HISS": 9.5, "HSE06, relaxed": 9.4}}, "log10 of the rate per second of the lowest hop found at charge −1 (Cl moves to another place), at 250 °C": {"sites": 14, "mean": {"r²SCAN": 1.2, "HSE06": 1.0, "DD-PBE0": 1.0, "HISS": 0.5, "HSE06, relaxed": 1.0}, "standard_deviation": {"r²SCAN": 6.7, "HSE06": 6.8, "DD-PBE0": 6.8, "HISS": 6.8, "HSE06, relaxed": 6.8}}, "log10 of the rate per second of the lowest hop found at charge −1 (Cl moves to another place), at 400 °C": {"sites": 14, "mean": {"r²SCAN": 3.7, "HSE06": 3.6, "DD-PBE0": 3.6, "HISS": 3.2, "HSE06, relaxed": 3.6}, "standard_deviation": {"r²SCAN": 5.3, "HSE06": 5.3, "DD-PBE0": 5.3, "HISS": 5.4, "HSE06, relaxed": 5.3}}}